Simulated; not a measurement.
{"title": "Ordered monolayers of R–Si(OH)₃ (R = 12,12,12-trifluorododecyl) on 4H-SiC(0001), with one OH on each top Si atom", "method": "Plane-wave PAW DFT in VASP 6.6.1, at 0 K with no vibrations. rev-vdW-DF2 relaxed the structures, and r²SCAN+rVV10, optB88-vdW and BEEF-vdW are single points on those. The three vdW-DFs use VASP's recommended PAW datasets at 500 eV, and r²SCAN+rVV10 harder ones at 600 eV. The single points have real-space projectors, a dipole correction and on a metal a finer mesh of k-points than the relaxations. Smearing is Gaussian, of 0.15 eV on a metal and otherwise 0.03, and energies are extrapolated to none. At each density, rigid molecules with extended chains were packed from random starts, the learned potential PET-MAD-S with D3 relaxed and varied the best of those, and DFT relaxed the lowest few. The free molecule is the lowest of up to four conformers, with its chain extended.", "known_errors": "This kind of calculation missed our marks against measured monolayers, each of which was compared at its measured density, or else at the one with the lowest energy per molecule. For 33 layers the change of work function was off by 0.5 to 0.6 eV (69 to 87%, by the functional), mostly too negative, which is about as poor as guessing one value. Only 8 of those were measured from a clean face, and there rev-vdW-DF2 was off by 0.4 eV (56%). The tilts of 22 were off by 23° (109%), mostly too large. The thicknesses of 13 were off by 18%, and the densities of 18 by 19%, both mostly too small. The energies are unchecked. A second, harder search of 55 random layers found a packing over 0.1 eV lower for 3 of them, by up to 0.3 eV (16%). It moved their changes of work function, which depend strongly on the packing, by about 0.14 eV (12%) on average, and by up to 1.6 eV. Finer k-points moved 16 layers' energies by at most 0.02 eV (0.3% on average). The layer is a perfect crystal with at most three molecules in its cell, on a flat face. So small a cell can space the heads unevenly, which overstates a layer's crowding. A real layer has disordered chains, domains and pinholes, and may rebuild the face, as thiolates do on Cu, Ag and Au by binding adatoms. The search started from the stated form of the head, with acidic protons free to move, so another form may be lower. No barrier to forming the layer, or to its falling apart, was calculated. The energies leave out the entropy that a gas loses on binding, and any solvent, so they don't by themselves say which density forms. Its silanols aren't condensed with each other, as a real silane layer's partly are.", "face": {"name": "4H-SiC(0001), with one OH on each top Si atom", "made": "The slab was cut from the bulk crystal, with 4 bilayers and an H-capped back. The lowest bilayer and its H are held. The best arrangements from annealing with the learned potential PET-MAD-S were at most 0.01 eV lower in DFT. It keeps the lattice constants of r²SCAN+rVV10, and was relaxed again in each layer's own cell.", "reference": "In some cells the clean face takes another form, which in rev-vdW-DF2 lowers its energy by 0.17 eV per nm², and changes its work function by +0.25 eV. The energies and changes of work function all count from that form, whose gain per area and vacuum level are from runs in one such cell.", "caveat": "The full, ordered layer is an idealised ending. It ends on a hexagonally stacked bilayer, which is one of this polytype's two sorts of terrace."}, "molecule": {"formula": "C₁₂H₂₅F₃O₃Si", "smiles": "O[Si](O)(O)CCCCCCCCCCCC(F)(F)F", "R": "12,12,12-trifluorododecyl"}, "equation": "O–H* + R–Si(OH)₃ → O–Si(OH)₂R* + H₂O", "notation": "* marks what is on the face, and a negative energy is downhill from the clean face and the gas. A tilt is from the face's normal, and the thickness runs from the clean face's highest atom to each molecule's highest, both other than H, and is averaged over the cell's molecules. The change of work function is that of the vacuum level over the face, against that under the slab. It leaves out band bending.", "layers": [{"molecules_per_nm²": 4.88, "area_per_molecule_Å²": 20.5, "molecules_in_the_cell": 2, "k_points": "2×3", "energy_of_the_equation_per_molecule_eV": {"rev-vdW-DF2": -0.62, "r²SCAN+rVV10": -0.69, "optB88-vdW": -1.13, "BEEF-vdW": 0.17}, "energy_per_area_in_rev-vdW-DF2_eV_per_nm²": -3.0, "change_of_work_function_eV": {"rev-vdW-DF2": 2.39, "r²SCAN+rVV10": 2.45, "optB88-vdW": 2.41, "BEEF-vdW": 2.41}, "tilt_of_each_tail_degrees": [25, 28], "thickness_Å": 16.6, "gauche_bonds_within_the_cell's_tails": 0, "each_molecule's_bonds_to_the_face_Å": ["Si–O 1.65", "Si–O 1.70"], "packings_relaxed_with_the_potential": 80, "DFT's_other_packings_above_it_eV_per_molecule": [0.07, 0.07]}, {"molecules_per_nm²": 4.07, "area_per_molecule_Å²": 24.6, "molecules_in_the_cell": 1, "k_points": "4×4", "energy_of_the_equation_per_molecule_eV": {"rev-vdW-DF2": -1.29, "r²SCAN+rVV10": -1.41, "optB88-vdW": -1.85, "BEEF-vdW": -0.74}, "energy_per_area_in_rev-vdW-DF2_eV_per_nm²": -5.3, "change_of_work_function_eV": {"rev-vdW-DF2": 2.16, "r²SCAN+rVV10": 2.21, "optB88-vdW": 2.18, "BEEF-vdW": 2.18}, "tilt_of_each_tail_degrees": [43], "thickness_Å": 14.5, "gauche_bonds_within_the_cell's_tails": 0, "each_molecule's_bonds_to_the_face_Å": ["Si–O 1.65"], "packings_relaxed_with_the_potential": 80, "DFT's_other_packings_above_it_eV_per_molecule": [0.01, 0.06]}, {"molecules_per_nm²": 3.49, "area_per_molecule_Å²": 28.7, "molecules_in_the_cell": 2, "k_points": "2×3", "energy_of_the_equation_per_molecule_eV": {"rev-vdW-DF2": -1.36, "r²SCAN+rVV10": -1.39, "optB88-vdW": -1.89, "BEEF-vdW": -0.79}, "energy_per_area_in_rev-vdW-DF2_eV_per_nm²": -4.8, "change_of_work_function_eV": {"rev-vdW-DF2": 1.86, "r²SCAN+rVV10": 1.9, "optB88-vdW": 1.87, "BEEF-vdW": 1.87}, "tilt_of_each_tail_degrees": [51, 50], "thickness_Å": 13.0, "gauche_bonds_within_the_cell's_tails": 0, "each_molecule's_bonds_to_the_face_Å": ["Si–O 1.66", "Si–O 1.67"], "packings_relaxed_with_the_potential": 80, "DFT's_other_packings_above_it_eV_per_molecule": [0.03, 0.1]}], "between_the_densities": {"molecules_per_nm²_with_the_lowest_energy_per_molecule": {"rev-vdW-DF2": 3.49, "r²SCAN+rVV10": 4.07, "optB88-vdW": 3.49, "BEEF-vdW": 3.49}, "one_density_is_within_0.05_eV_of_the_lowest_in_every_method": true, "energy_of_each_added_molecule_eV": {"from 3.49 to 4.07 per nm²": {"rev-vdW-DF2": -0.9, "r²SCAN+rVV10": -1.5, "optB88-vdW": -1.6, "BEEF-vdW": -0.4}, "from 4.07 to 4.88 per nm²": {"rev-vdW-DF2": 2.7, "r²SCAN+rVV10": 2.9, "optB88-vdW": 2.5, "BEEF-vdW": 4.7}}, "note": "An added molecule's energy is a small difference between two layers, which magnifies their errors several times."}, "structure_of_one_layer": {"molecules_per_nm²": 4.07, "cell_Å": [[-2.663, -4.612, 0.0], [2.663, -4.612, 0.0], [0.0, 0.0, 48.0]], "atoms_Å": ["C 0.00 -6.15 2.10 held", "H 0.00 -6.15 1.00 held", "Si 0.89 -4.61 2.73 held", "C 0.89 -4.61 4.63", "Si 0.00 -6.15 5.26", "C 0.00 -6.15 7.15", "Si -0.89 -1.53 7.80", "C -0.89 -1.53 9.71", "Si -0.00 -6.15 10.34", "O -0.04 -6.12 11.99", "C 0.00 -3.08 2.10 held", "H 0.00 -3.07 1.00 held", "Si 0.89 -1.54 2.73 held", "C 0.89 -1.54 4.63", "Si -0.00 -3.07 5.26", "C -0.00 -3.07 7.16", "Si -0.88 -7.68 7.79", "C -0.88 -7.68 9.70", "Si 0.00 -3.09 10.27", "O -0.02 -3.21 11.94", "H -0.77 -3.82 12.19", "C 0.00 -0.00 2.10 held", "H 0.00 0.00 1.00 held", "Si -1.78 -3.08 2.73 held", "C -1.77 -3.08 4.63", "Si -0.00 -0.00 5.26", "C -2.67 -4.61 7.15", "Si -0.89 -4.62 7.78", "C -0.89 -4.63 9.67", "Si -2.65 -4.61 10.31", "O -2.44 -4.60 11.95", "H 2.30 -4.16 12.63", "Si 0.09 -6.30 13.63", "O -0.60 -7.77 14.03", "O 1.70 -6.39 13.95", "C -0.67 -5.01 14.74", "C 0.02 -4.92 16.12", "C -0.44 -3.68 16.89", "C 0.37 -3.39 18.15", "C -0.00 -2.05 18.79", "C 0.84 -1.68 20.01", "C 0.48 -0.33 20.60", "C 1.32 0.06 21.82", "C 0.94 1.42 22.41", "C 1.76 1.81 23.64", "C 1.36 3.19 24.15", "C 2.07 3.59 25.42", "F 3.44 3.50 25.30", "F 1.79 4.89 25.76", "F 1.73 2.81 26.48", "H -1.54 -7.73 14.29", "H 2.22 -6.62 13.13", "H -0.64 -4.02 14.27", "H -1.75 -5.22 14.85", "H 1.12 -4.87 15.99", "H -0.18 -5.84 16.71", "H -1.51 -3.77 17.13", "H -0.37 -2.80 16.22", "H 0.24 -4.21 18.89", "H 1.45 -3.38 17.90", "H -1.07 -2.06 19.07", "H 0.10 -1.25 18.02", "H 1.91 -1.68 19.72", "H 0.74 -2.47 20.78", "H 0.57 0.45 19.82", "H -0.60 -0.33 20.89", "H 1.24 -0.72 22.59", "H 2.39 0.08 21.52", "H 1.04 2.20 21.63", "H -0.14 1.41 22.68", "H 2.84 1.80 23.38", "H 1.62 1.06 24.44", "H 1.57 3.97 23.40", "H 0.28 3.23 24.37"]}, "run_times": ["rev-vdW-DF2 relaxation of a molecule in VASP, with the learned potential PET-MAD-S choosing the steps, 2 runs (44 atoms): 389 to 643 s each on 32 vCPUs (AMD EPYC, Intel Xeon).", "single points of a molecule in VASP, in rev-vdW-DF2, optB88-vdW, BEEF-vdW (44 atoms): 743 s on 32 vCPUs (Intel Xeon).", "single points of a molecule in VASP, in r²SCAN+rVV10 (44 atoms): 457 s on 32 vCPUs (AMD EPYC).", "rev-vdW-DF2 relaxation of a molecule in VASP, with the learned potential PET-MAD-S choosing the steps (3 atoms): 206 s on 8 vCPUs (AMD EPYC).", "single points of a molecule in VASP, in rev-vdW-DF2, optB88-vdW, BEEF-vdW (3 atoms): 410 s on 8 vCPUs (AMD EPYC).", "single points of a molecule in VASP, in r²SCAN+rVV10 (3 atoms): 295 s on 8 vCPUs (AMD EPYC).", "search over packings with the learned potential PET-MAD-S and D3, 2 runs (137 to 159 atoms): 1,276 to 1,415 s each on 32 vCPUs (Intel Xeon).", "rev-vdW-DF2 relaxation in VASP, with the learned potential PET-MAD-S choosing the steps, 13 runs (55 to 159 atoms): 254 to 1,253 s each on 32 vCPUs (AMD EPYC, Intel Xeon).", "single points in VASP, in rev-vdW-DF2, optB88-vdW, BEEF-vdW, 5 runs (55 to 159 atoms): 317 to 646 s each on 32 vCPUs (AMD EPYC, Intel Xeon).", "single points in VASP, in r²SCAN+rVV10, 6 runs (33 to 159 atoms): 300 to 1,052 s each on 32 vCPUs (AMD EPYC, Intel Xeon).", "single points in VASP, in rev-vdW-DF2, with spin, 3 runs (74 to 159 atoms): 344 to 566 s each on 32 vCPUs (AMD EPYC, Intel Xeon).", "search over packings with the learned potential PET-MAD-S and D3 (74 atoms): 372 s on 16 vCPUs (Intel Xeon).", "rev-vdW-DF2 relaxation in VASP, with the learned potential PET-MAD-S choosing the steps, 2 runs (33 atoms): 391 to 554 s each on 16 vCPUs (AMD EPYC).", "single points in VASP, in rev-vdW-DF2, optB88-vdW, BEEF-vdW (33 atoms): 451 s on 16 vCPUs (AMD EPYC)."]}